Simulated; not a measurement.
{"series": "Adsorption of the compounds MCl4 on bare monoclinic WO₃(001)", "what_changes": "the central atom M", "about": "These values are gathered from the members' own records, and the series may have further members that aren't given here. A pair of members is compared in the methods that have both. The methods disagree on it if two put it in opposite orders, each by more than any stated margin, and it's otherwise too close to tell if one is within that margin. Signs are counted likewise. A percentage is null where the mean size is within the margin. Agreement between methods doesn't show that they're right.", "quantities": [{"quantity": "adsorption energy, in eV", "methods_and_checks": ["Plane-wave PAW DFT, with one adsorbate in a periodic slab's cell. A learned potential proposed the poses, r²SCAN+rVV10 relaxed the best, and the other functionals took its lowest structure, which they relaxed again on metals and left as it was elsewhere, so another form may be lower in them. Each value is for the lowest structure found in which the adsorbate stays whole, counted from the clean slab and the free adsorbate, and is negative for binding. A member that reacted in every start, or in effect in its lowest structure, is missing. Reactions weren't searched for and no barrier was calculated, so a member with no remark on a lower product may be only metastable too. Members can also differ in their cell, as each one's coverage shows, and unlike surfaces in their slab's thickness and in how fully they're ended."], "members": [{"member": "SiCl4", "note": "0.9 per nm²; Cl partly bonded to the surface's W at 3.09 Å; its class is unchecked against measurements", "r²SCAN+rVV10": -0.55, "rev-vdW-DF2": -0.41, "RPBE-D3": -0.44, "HSE06-D3": -0.67, "ωB97M-V": -0.57}, {"member": "TiCl4", "note": "0.9 per nm²; Ti bonded to the surface's O at 2.03 Å; its class is unchecked against measurements", "r²SCAN+rVV10": -1.15, "rev-vdW-DF2": -0.85, "RPBE-D3": -0.5, "HSE06-D3": -1.09, "ωB97M-V": -1.06}, {"member": "ZrCl4", "note": "0.9 per nm²; Zr bonded to the surface's O at 2.32 Å; its class is unchecked against measurements", "r²SCAN+rVV10": -1.61, "rev-vdW-DF2": -1.24, "RPBE-D3": -0.56, "HSE06-D3": -1.32, "ωB97M-V": -1.57}, {"member": "HfCl4", "note": "0.9 per nm²; Hf bonded to the surface's O at 2.29 Å; its class is unchecked against measurements", "r²SCAN+rVV10": -1.59, "rev-vdW-DF2": -1.2, "RPBE-D3": -0.54, "HSE06-D3": -1.29, "ωB97M-V": -1.53}], "agreement": {"margin": 0.05, "all methods": {"on_each_member's_sign": {"agree": 4, "disagree": 0}, "on_each_pair's_order": {"agree": 4, "disagree": 0, "too_close_to_tell": 2}}, "rev-vdW-DF2 against r²SCAN+rVV10": {"on_each_member's_sign": {"agree": 4, "disagree": 0}, "on_each_pair's_order": {"agree": 5, "disagree": 0, "too_close_to_tell": 1}, "mean_difference": 0.3, "mean_absolute_difference_as_percent_of_the_mean_size": 24.5, "mean_absolute_difference_in_changes_between_members_as_percent_of_their_mean_size": 22.7}, "RPBE-D3 against r²SCAN+rVV10": {"on_each_member's_sign": {"agree": 4, "disagree": 0}, "on_each_pair's_order": {"agree": 4, "disagree": 0, "too_close_to_tell": 2}, "mean_difference": 0.715, "mean_absolute_difference_as_percent_of_the_mean_size": 58.4, "mean_absolute_difference_in_changes_between_members_as_percent_of_their_mean_size": 89.0}, "HSE06-D3 against r²SCAN+rVV10": {"on_each_member's_sign": {"agree": 4, "disagree": 0}, "on_each_pair's_order": {"agree": 5, "disagree": 0, "too_close_to_tell": 1}, "mean_difference": 0.132, "mean_absolute_difference_as_percent_of_the_mean_size": 15.7, "mean_absolute_difference_in_changes_between_members_as_percent_of_their_mean_size": 41.2}, "ωB97M-V against r²SCAN+rVV10": {"on_each_member's_sign": {"agree": 4, "disagree": 0}, "on_each_pair's_order": {"agree": 5, "disagree": 0, "too_close_to_tell": 1}, "mean_difference": 0.0425, "mean_absolute_difference_as_percent_of_the_mean_size": 4.3, "mean_absolute_difference_in_changes_between_members_as_percent_of_their_mean_size": 9.7}}}]}